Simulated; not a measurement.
{"material": "R-3c AlF₃(0001) on R-3m RbSmSe₂(10-14)", "family": "junctions of semiconductors and insulators", "design": {"substrate": "RbSmSe2", "film": "AlF3", "fit": 1}, "method": "One abrupt interface between two stoichiometric slabs in vacuum, at 0 K, with the film strained to the substrate. Indices are on the axes of each space group's standard setting. Each crystal was relaxed beforehand in r²SCAN+rVV10 in VASP. The learned potential PET-MAD ranked its faces and endings, and with D3 chose the arrangement, and but for magnetic metals and some other magnets set the film's thinning and inner displacements and each slab's far face, which DFT holds as they are. r²SCAN+rVV10 in our DFT code (PAW, 480 eV, dipole correction) relaxed up to 6 Å on each side of the interface, and the same atoms of each slab alone, for up to three pairs of endings. The values are those of the pair with the highest work of separation less the cost of its two cuts, which is the potential's less what the bare slabs gain in DFT. Band edges are those of the unstrained bulk crystals in HSE06, plus any spin–orbit shift from r²SCAN in VASP, lined up by the atoms' potentials in each slab's middle, and followed to the interface along any field there.", "check_against_measurements": {"summary": "The valence offsets were compared with published measurements on 103 pairs, whatever face was measured, and the conduction offsets on 40, many of them derived from measured gaps. They were 0.91 and 0.93 eV off (root mean square). Half of the valence offsets were within 0.38 eV, but 19 missed by over 1 eV, and the worst by 3.9 eV. Sorted afterwards, those with a face that is said to be made neutral by a partly filled plane, or with a warning of a field, did no better than predicting no change, and those with a gap of over 6 eV were about 1.2 eV off. The work and the dipole are unchecked. About a fifth of the library was added after this comparison: most of its magnets, ordered alloys and semimetals, every crystal of over 24 atoms, and those with Pr, Nd or a noble gas.", "properties": {"valence offset": {"bar": "missed, with a mean error in a change of 0.92 eV, against a bar of 0.35 and 1.76 for predicting no change", "least_change_taken_as_resolved": "0.95 eV"}, "conduction offset": {"bar": "missed, with a mean error in a change of 0.70 eV, against a bar of 0.35 and 1.42 for predicting no change", "least_change_taken_as_resolved": "0.95 eV"}}}, "known_limit": "Where our DFT code holds a lanthanide's 4f shell in the core, it uses pslibrary's PAW files with an added f projector. That projector was set by agreement with VASP, so a repeat in VASP isn't wholly independent. Our DFT code often warns that a k-mesh, which is shifted off Γ, lacks the crystal's symmetry. For 107 bulk crystals with that warning, the HSE06 gaps were within 0.1 eV of VASP's. Its effect on the slabs is untested.", "warnings": ["The 4f electrons of Sm are held in the core, as for a trivalent atom, by pslibrary's PAW files with an added f projector that was set by agreement with VASP.", "Nothing tests how far the two crystals would react in time, or whether this interface could be grown. Other faces, endings or oxygen contents can give very different values."], "caution": "Some of these results are doubtful; see the notes after them.", "substrate": {"formula": "RbSmSe2", "space_group": "R-3m", "lattice_lengths_A": [4.289, 4.289, 23.726], "face": "(10-14)", "cells_in_the_ending": 1, "outer_planes_before_relaxing": "RbSmSe, Se at 0.4 Å", "on_the_relaxed_bare_face": "each element's outermost atom lies at a depth of 0.0 Å for Rb, 0.0 Å for Se and 0.4 Å for Sm", "hse06_gap_eV": 2.51, "r2scan_rvv10_gap_without_spin_orbit_coupling_eV": 2.19, "spin_orbit_coupling_included": true, "bare_ionisation_energy_eV": 4.91, "bare_electron_affinity_eV": 2.4}, "film": {"formula": "AlF3", "space_group": "R-3c", "lattice_lengths_A": [4.795, 4.795, 12.48], "face": "(0001)", "cells_in_the_ending": 2, "outer_planes_before_relaxing": "F₃, Al₂ at 1.0 Å, F₆ at 2.1 Å", "on_the_relaxed_bare_face": "each element's outermost atom lies at a depth of 0.0 Å for F and 1.2 Å for Al", "note": "The lattice lengths are the unstrained crystal's, and the bare levels the strained film's.", "hse06_gap_eV": 10.75, "r2scan_rvv10_gap_without_spin_orbit_coupling_eV": 9.22, "spin_orbit_coupling_included": false, "bare_ionisation_energy_eV": 14.27, "bare_electron_affinity_eV": 3.53}, "fit": "4 cells of AlF₃(0001) on 2 of RbSmSe₂(10-14), with [1-100] along [1-210], in 80.0 Å² and 192 atoms; the film is strained by +3.3% and −2.7% in the plane and −0.3% along its normal", "values": {"valence_offset_eV": -6.37, "conduction_offset_eV": 1.86, "work_of_separation_J_per_m2": 0.79, "shortest_distance_across_A": 2.32, "interface_dipole_eV": 2.99, "alignment": "straddling (type I), with the lower conduction edge in RbSmSe₂ and the higher valence edge in RbSmSe₂"}, "standard_errors": {}, "definitions": {"valence_offset_eV": "The film's valence edge less the substrate's.", "conduction_offset_eV": "The film's conduction edge less the substrate's.", "work_of_separation_J_per_m2": "The energy to part the interface into two relaxed slabs, with the film still strained.", "shortest_distance_across_A": "The shortest distance between an atom of the substrate and one of the film.", "interface_dipole_eV": "How far joining raises the film's levels against the substrate's, from where a common vacuum level puts them."}, "search": ["the learned potential PET-MAD, with D3's dispersion, relaxed 32 placings of 2 pairs of endings, and has a work of separation of 0.83 J/m² for this one", "RbSmSe₂ ends, before relaxing and in one cell of its face, in RbSmSe, Se at 0.4 Å", "AlF₃(0001) is made neutral by a partly filled outer plane, and ends, before relaxing and in 2 cells of its face, in F₃, Al₂ at 1.0 Å, F₆ at 2.1 Å", "the potential has no spin, and was given Y in place of Sm"], "other_endings": ["in the same DFT with AlF₃ ending in F, Al at 1.0 Å, F₅ at 2.1 Å, which ranks 0.14 J/m² behind: valence offset −6.40 eV, conduction offset +1.83 eV, dipole +2.00 eV and work of separation 0.57 J/m², with a bare ionisation energy of 13.31 eV for AlF₃ and Al–Se nearest across (its joined cell's furthest atom, of F, moved 1.77 Å; less sure, for a rearranged joined cell and a rearranged bare slab)"], "bonding": "shortest distance across 2.32 Å (F–Sm, the film's atom first); contacts within 1.17 times their covalent radii and 0.7 Å of both atoms' shortest: F–Sm 3.7 per nm² at 2.32–2.50 Å, Al–Se 2.5 per nm² at 2.40–2.52 Å, F–Rb 6.2 per nm² at 2.66–2.96 Å", "structure": {"cell_A": [[8.578, 0.0, 0.0], [0.0, 9.331, 0.0], [0.0, 0.0, 50.4]], "symbols": "Se Rb Sm Se Se Rb Sm Se Se Rb Sm Se Se Rb Sm Se Se Rb Sm Se Se Rb Sm Se Se Rb Sm Se Se Rb Sm Se Se Rb Sm Se Se Rb Sm Se Se Rb Sm Se Se Rb Sm Se F F F Al Al F F F F F F Al Al F F F F F F Al Al F F F F F F Al Al F F F F F F Al Al F F F F F F Al Al F F F F F F Al Al F F F F F F Al Al F F F F F F Al Al F F F F F F Al Al F F F F F F Al Al F F F F F F Al Al F F F F F F Al Al F F F F F F Al Al F F F F F F Al Al F F F F F F Al Al F F F F F F Al Al F F F F F F Al Al F F F", "substrate_atoms": 48, "positions_from_the_learned_potential_A": [[4.29, 2.34, 6.74], [2.15, 8.87, 6.76], [2.14, 4.13, 7.21], [8.58, 6.13, 7.18], [2.14, 4.21, 9.95], [8.58, 1.47, 10.02], [8.58, 6.2, 10.05], [2.14, 8.13, 10.26], [4.29, 6.08, 12.94], [2.14, 3.42, 13.15], [2.14, 8.08, 13.15], [0.0, 0.76, 13.35], [2.14, 8.05, 16.09], [0.0, 5.39, 16.3], [0.0, 0.72, 16.3], [2.14, 2.73, 16.5], [4.31, 0.68, 19.12], [2.14, 7.34, 19.65], [2.13, 2.69, 19.31], [8.58, 4.63, 19.77], [2.16, 2.32, 21.95], [0.02, 9.17, 22.69], [0.08, 4.15, 22.77], [2.21, 6.06, 23.34], [0.0, 2.34, 6.74], [6.44, 8.87, 6.76], [6.43, 4.13, 7.21], [4.29, 6.13, 7.18], [6.43, 4.21, 9.95], [4.29, 1.47, 10.02], [4.29, 6.2, 10.05], [6.43, 8.13, 10.26], [8.58, 6.08, 12.94], [6.43, 3.42, 13.15], [6.43, 8.08, 13.15], [4.29, 0.76, 13.35], [6.43, 8.05, 16.09], [4.29, 5.39, 16.3], [4.29, 0.72, 16.3], [6.43, 2.73, 16.5], [8.56, 0.68, 19.12], [6.44, 7.31, 19.58], [6.45, 2.67, 19.39], [4.28, 4.65, 19.67], [6.43, 2.51, 22.16], [4.33, 9.15, 22.75], [4.19, 4.19, 22.51], [6.19, 6.21, 23.3], [3.38, 5.64, 43.66], [0.52, 8.52, 43.22], [7.06, 6.85, 43.41], [3.38, 5.51, 42.05], [7.89, 7.81, 42.33], [0.36, 6.86, 41.22], [7.96, 9.21, 41.12], [1.99, 0.32, 41.2], [4.64, 9.27, 41.27], [3.75, 6.99, 41.23], [6.33, 7.42, 41.17], [0.55, 5.48, 40.15], [4.97, 7.85, 40.16], [0.92, 8.75, 39.1], [1.77, 6.42, 39.14], [7.77, 6.01, 39.09], [5.19, 6.41, 39.11], [6.06, 8.78, 39.09], [3.5, 8.32, 39.15], [2.09, 7.84, 38.07], [6.37, 5.52, 38.05], [7.54, 9.28, 37.02], [6.68, 6.94, 37.03], [0.67, 7.39, 37.03], [3.25, 6.95, 37.02], [2.39, 9.27, 37.03], [4.96, 0.39, 37.03], [7.82, 7.85, 35.99], [3.53, 5.52, 35.99], [8.11, 6.44, 34.95], [0.39, 8.75, 34.95], [6.39, 8.33, 34.95], [3.82, 8.77, 34.95], [4.68, 6.42, 34.95], [2.1, 6.0, 34.95], [0.67, 5.51, 33.92], [4.96, 7.85, 33.92], [6.11, 6.95, 32.87], [5.25, 9.27, 32.88], [7.82, 0.39, 32.88], [1.82, 9.28, 32.87], [0.96, 6.94, 32.88], [3.53, 7.39, 32.88], [6.39, 5.52, 31.84], [2.1, 7.85, 31.84], [6.68, 8.77, 30.8], [7.54, 6.42, 30.8], [4.96, 6.0, 30.81], [2.39, 6.44, 30.8], [3.25, 8.75, 30.8], [0.67, 8.33, 30.81], [7.82, 7.85, 29.77], [3.55, 5.52, 29.81], [4.66, 9.23, 28.65], [3.8, 6.88, 28.66], [6.38, 7.34, 28.72], [0.41, 6.94, 28.73], [8.13, 9.29, 28.69], [2.17, 0.37, 28.79], [4.93, 7.75, 27.62], [0.75, 5.52, 27.71], [5.41, 6.41, 26.5], [6.23, 8.7, 26.74], [3.66, 8.16, 26.43], [1.11, 8.78, 26.78], [1.85, 6.42, 26.6], [7.91, 6.0, 26.67], [6.54, 0.85, 26.0], [1.81, 7.78, 25.42], [2.31, 9.11, 24.46], [6.49, 0.51, 24.39], [0.17, 7.66, 24.87], [3.38, 0.98, 43.66], [0.52, 3.86, 43.22], [7.06, 2.18, 43.41], [3.38, 0.85, 42.05], [7.89, 3.14, 42.33], [0.36, 2.19, 41.22], [7.96, 4.54, 41.12], [1.99, 4.98, 41.2], [4.64, 4.6, 41.27], [3.75, 2.32, 41.23], [6.33, 2.76, 41.17], [0.55, 0.81, 40.15], [4.97, 3.18, 40.16], [0.92, 4.08, 39.1], [1.77, 1.75, 39.14], [7.77, 1.35, 39.09], [5.19, 1.75, 39.11], [6.06, 4.11, 39.09], [3.5, 3.65, 39.15], [2.09, 3.17, 38.07], [6.37, 0.86, 38.05], [7.54, 4.62, 37.02], [6.68, 2.27, 37.03], [0.67, 2.72, 37.03], [3.25, 2.28, 37.02], [2.39, 4.6, 37.03], [4.96, 5.05, 37.03], [7.82, 3.19, 35.99], [3.53, 0.85, 35.99], [8.11, 1.77, 34.95], [0.39, 4.08, 34.95], [6.39, 3.66, 34.95], [3.82, 4.1, 34.95], [4.68, 1.75, 34.95], [2.1, 1.33, 34.95], [0.67, 0.85, 33.92], [4.96, 3.18, 33.92], [6.11, 2.28, 32.87], [5.25, 4.6, 32.88], [7.82, 5.05, 32.88], [1.82, 4.62, 32.87], [0.96, 2.27, 32.88], [3.53, 2.72, 32.88], [6.39, 0.85, 31.84], [2.1, 3.19, 31.84], [6.68, 4.1, 30.8], [7.54, 1.75, 30.8], [4.96, 1.33, 30.81], [2.39, 1.77, 30.8], [3.25, 4.08, 30.8], [0.67, 3.66, 30.81], [7.85, 3.19, 29.79], [3.58, 0.84, 29.8], [4.77, 4.63, 28.79], [3.9, 2.26, 28.73], [6.46, 2.7, 28.64], [0.44, 2.28, 28.72], [8.14, 4.58, 28.7], [2.14, 5.03, 28.75], [5.0, 3.25, 27.74], [0.83, 0.85, 27.75], [5.24, 1.8, 26.57], [6.03, 4.09, 26.53], [3.54, 3.79, 26.82], [1.09, 4.11, 26.65], [2.02, 1.75, 26.68], [8.05, 1.41, 26.56], [6.66, 5.48, 25.53], [2.28, 3.18, 25.69], [3.61, 3.16, 24.55], [7.73, 4.27, 24.83], [1.06, 2.85, 24.53]], "relaxed_positions_A": [[4.29, 2.34, 6.74], [2.15, 8.87, 6.76], [2.14, 4.13, 7.21], [8.58, 6.13, 7.18], [2.14, 4.21, 9.95], [8.58, 1.47, 10.02], [8.58, 6.2, 10.05], [2.14, 8.13, 10.26], [4.29, 6.08, 12.94], [2.14, 3.42, 13.15], [2.14, 8.08, 13.15], [0.0, 0.76, 13.35], [2.14, 8.05, 16.09], [0.0, 5.39, 16.3], [0.0, 0.72, 16.3], [2.14, 2.73, 16.5], [4.27, 0.67, 19.22], [2.11, 7.38, 19.58], [2.09, 2.69, 19.36], [8.53, 4.7, 19.86], [2.1, 2.32, 22.09], [-0.08, 9.13, 22.68], [-0.0, 4.16, 22.85], [2.08, 6.15, 23.55], [0.0, 2.34, 6.74], [6.44, 8.87, 6.76], [6.43, 4.13, 7.21], [4.29, 6.13, 7.18], [6.43, 4.21, 9.95], [4.29, 1.47, 10.02], [4.29, 6.2, 10.05], [6.43, 8.13, 10.26], [8.58, 6.08, 12.94], [6.43, 3.42, 13.15], [6.43, 8.08, 13.15], [4.29, 0.76, 13.35], [6.43, 8.05, 16.09], [4.29, 5.39, 16.3], [4.29, 0.72, 16.3], [6.43, 2.73, 16.5], [8.53, 0.66, 19.21], [6.39, 7.35, 19.53], [6.41, 2.66, 19.43], [4.24, 4.71, 19.74], [6.34, 2.46, 22.29], [4.24, 9.15, 22.98], [4.16, 4.25, 22.6], [6.15, 6.25, 23.46], [3.47, 5.68, 43.82], [0.62, 8.56, 43.39], [7.16, 6.89, 43.57], [3.48, 5.55, 42.21], [7.98, 7.85, 42.49], [0.45, 6.9, 41.38], [8.06, 9.25, 41.28], [2.09, 0.36, 41.36], [4.73, 9.31, 41.44], [3.84, 7.03, 41.4], [6.42, 7.46, 41.34], [0.64, 5.52, 40.31], [5.06, 7.89, 40.32], [1.02, 8.79, 39.26], [1.86, 6.46, 39.3], [7.87, 6.05, 39.25], [5.28, 6.45, 39.28], [6.15, 8.82, 39.25], [3.6, 8.36, 39.31], [2.18, 7.88, 38.23], [6.46, 5.56, 38.22], [7.63, 9.32, 37.18], [6.77, 6.98, 37.19], [0.76, 7.43, 37.19], [3.34, 6.99, 37.18], [2.48, 9.31, 37.19], [5.05, 0.43, 37.19], [7.91, 7.89, 36.15], [3.62, 5.56, 36.15], [8.2, 6.48, 35.11], [0.48, 8.79, 35.11], [6.49, 8.37, 35.12], [3.91, 8.81, 35.11], [4.77, 6.46, 35.11], [2.2, 6.04, 35.12], [0.77, 5.55, 34.08], [5.06, 7.89, 34.08], [6.2, 6.99, 33.03], [5.34, 9.31, 33.04], [7.91, 0.43, 33.04], [1.92, 9.32, 33.03], [1.06, 6.98, 33.04], [3.62, 7.43, 33.04], [6.48, 5.56, 32.0], [2.2, 7.89, 32.0], [6.77, 8.81, 30.96], [7.63, 6.46, 30.96], [5.06, 6.04, 30.97], [2.49, 6.48, 30.96], [3.34, 8.79, 30.96], [0.77, 8.37, 30.97], [7.92, 7.89, 29.92], [3.64, 5.57, 29.93], [4.82, 9.27, 28.91], [3.92, 6.94, 28.83], [6.48, 7.36, 28.93], [0.51, 6.97, 28.91], [8.23, 9.33, 28.88], [2.26, 0.4, 28.93], [5.07, 7.84, 27.8], [0.83, 5.58, 27.84], [5.49, 6.48, 26.69], [6.46, 8.75, 27.0], [3.94, 8.45, 26.67], [1.13, 8.78, 26.91], [1.87, 6.52, 26.71], [7.95, 6.02, 26.85], [6.63, 0.84, 26.13], [1.53, 7.75, 25.43], [2.15, 9.12, 24.63], [6.47, 0.51, 24.54], [-0.14, 7.81, 25.08], [3.47, 1.02, 43.82], [0.62, 3.9, 43.39], [7.16, 2.22, 43.57], [3.48, 0.89, 42.21], [7.98, 3.18, 42.49], [0.45, 2.23, 41.38], [8.06, 4.58, 41.28], [2.09, 5.02, 41.36], [4.73, 4.64, 41.44], [3.84, 2.36, 41.4], [6.42, 2.8, 41.34], [0.64, 0.85, 40.31], [5.06, 3.22, 40.32], [1.02, 4.12, 39.26], [1.86, 1.79, 39.3], [7.87, 1.39, 39.25], [5.28, 1.79, 39.28], [6.15, 4.15, 39.25], [3.6, 3.69, 39.31], [2.18, 3.21, 38.23], [6.46, 0.9, 38.22], [7.63, 4.66, 37.18], [6.77, 2.31, 37.19], [0.76, 2.76, 37.19], [3.34, 2.32, 37.18], [2.48, 4.64, 37.19], [5.05, 5.09, 37.19], [7.91, 3.23, 36.15], [3.62, 0.89, 36.15], [8.2, 1.81, 35.11], [0.48, 4.12, 35.11], [6.49, 3.7, 35.12], [3.91, 4.14, 35.11], [4.77, 1.79, 35.11], [2.2, 1.37, 35.12], [0.77, 0.89, 34.08], [5.06, 3.22, 34.08], [6.2, 2.32, 33.03], [5.34, 4.64, 33.04], [7.91, 5.09, 33.04], [1.92, 4.66, 33.03], [1.06, 2.31, 33.04], [3.62, 2.76, 33.04], [6.48, 0.89, 32.0], [2.2, 3.23, 32.0], [6.77, 4.14, 30.96], [7.63, 1.79, 30.96], [5.06, 1.37, 30.97], [2.49, 1.81, 30.96], [3.34, 4.12, 30.96], [0.77, 3.7, 30.97], [7.94, 3.22, 29.92], [3.67, 0.87, 29.94], [4.83, 4.64, 28.95], [3.98, 2.28, 28.89], [6.54, 2.77, 28.82], [0.53, 2.3, 28.88], [8.26, 4.62, 28.87], [2.23, 5.11, 28.88], [5.06, 3.28, 27.86], [0.91, 0.86, 27.88], [5.37, 1.82, 26.75], [6.07, 4.16, 26.7], [3.6, 3.77, 26.96], [1.18, 4.16, 26.81], [2.07, 1.77, 26.82], [8.1, 1.45, 26.72], [6.68, 5.55, 25.68], [2.31, 3.19, 25.82], [3.62, 3.17, 24.68], [7.75, 4.34, 25.01], [1.06, 2.86, 24.7]], "largest_force_eV_per_A": 0.107}, "notes_on_the_results": {"warnings": ["The slab of AlF₃ carries a field, by which its levels are put 0.12 eV higher at the interface than in its middle. The values are less sure for that.", "AlF₃'s bare levels, and so the dipole, are those of its partly filled plane, and may be far from a real surface's. So may the line-up, where the crystals hardly bond.", "The joined cell has rearranged, moving an atom of F in AlF₃ by 1.9 Å, and another search could end elsewhere.", "Alone, the slab of AlF₃ has rearranged, moving an atom of F by 1.5 Å. Its bare levels are that slab's, and the work is measured against it."]}, "run_times": ["structure search with the learned potential PET-MAD and D3 (192 atoms): 850 s on 16 vCPUs (Intel Xeon).", "r²SCAN+rVV10 potentials and edges of a bulk crystal in our DFT code, 2 runs (4 to 8 atoms): 5 to 9 s each on 16 vCPUs (AMD EPYC).", "HSE06 band edges of a bulk crystal in our DFT code (4 atoms): 21 s on 16 vCPUs (AMD EPYC).", "HSE06 band edges of a bulk crystal in our DFT code (8 atoms): 10 s on 16 vCPUs (Intel Xeon).", "r²SCAN+rVV10 relaxation of a slab in our DFT code, 5 runs (48 to 192 atoms): 123 to 1,100 s each on 16 vCPUs (Intel Xeon).", "r²SCAN+rVV10 single point of a slab in our DFT code, 5 runs (48 to 192 atoms): 39 to 303 s each on 16 vCPUs (Intel Xeon)."]}